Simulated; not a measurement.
{"reaction": "RuF5 + HCl → RuClF4 + HF", "what": "Protolysis in the gas: the Cl of HCl takes the place of F on Ru, and that leaves with its H.", "about": "One reaction of two uncharged molecules in the gas. The first is a precursor for atomic layer or chemical vapour deposition, a fragment of one or the product of its earlier exchanges, and the other a co-reactant, etchant, by-product or radical that it may meet. Such reactions run where doses overlap, and are only analogues of those on a surface. The reaction was listed by rule, so the same pair may react faster in another way, and its molecules may never have been made. Each is taken as a monomer, though some, such as BH3 and many of Al's, dimerise. Formulas show which atoms are joined, and no multiple bonds.", "method": {"program": "PySCF 2.15.1, in Gaussian basis sets with density fitting. Elements beyond Kr have scalar-relativistic core potentials, and lighter ones no relativity.", "search": "The learned potential OrbMol-v2 searched each molecule's shapes, conformers and spins. It sought the path from random guesses with the bonds half made, and by drawing the free molecules together, and followed each saddle down on both sides. Isomers of one complex are taken to interconvert freely.", "structures": "The lowest few forms of each molecule and the lowest path's saddles were relaxed in ωB97X-D3(BJ), in def2-TZVP with def2-SVP on C and H. So were that path's intermediates, and the reactants' complex and the deepest one where the potential binds them by over 34 kJ/mol, in one whole spin. That functional also gave the harmonic vibrations (by finite differences), the dipoles, the Mayer bond orders and the Hirshfeld charges, whose free atoms are spherical, spin-restricted Hartree–Fock ones.", "energies": "Single points on those structures in def2-TZVPD, with no counterpoise correction. ωB97M-V is the main method, and each molecule has the spin that is lowest in it. Open shells are unrestricted, and so is a singlet saddle, pair's complex or molecule with a partly filled d shell, where ωB97X-D3(BJ) finds that lower. Those states were tested for stability only in that functional, from which the others start. The d⁰ molecules of Cr, Ru and Os were tested too, unless a doubt says otherwise, but are taken as open shells only where all four functionals prefer that by 8 kJ/mol or more, since exact exchange favours it. Other singlet molecules are restricted and untested. r²SCAN has no exact exchange, and usually puts barriers too low. Spin–orbit coupling is left out, but for the levels of free O, OH and halogen atoms, which are from separate first-order PBE0 runs in our DFT code.", "CCSD(T)": "On restricted Hartree–Fock orbitals with a frozen core, in def2-TZVPP, plus MP2's change on going to def2-QZVPP. It isn't extrapolated to a complete basis. Transition metals' outer s and p shells, and the d shells of Ga to Br and In to I, are correlated in these valence bases with no counterpoise correction, which overbinds their saddles and complexes (by up to 26 kJ/mol, or 39%, in a few tests in MP2).", "thermal_terms": "Ideal gases at 1 bar, of rigid rotors with unscaled harmonic vibrations, each in one conformer. The entropy of modes under about 100 cm⁻¹ is damped by Grimme's formula. All the methods share these terms.", "rates": "Transition-state theory from the free reactants over each saddle, with Eckart's tunnelling. That is in series with their meeting, as hard spheres 5 Å across, and with the products' parting, by detailed balance with such a meeting (or for a single product, with its falling apart at kT/h). They're forward rates, in the limit of high pressure, with any complex in a steady state. An error of 10 kJ/mol changes one eightfold at 300 °C. The shared entropies' error can be tenfold too, and isn't in the spread."}, "known_errors": ["Against measurements on small molecules, ωB97M-V missed three of our five marks. Its reaction enthalpies are off by 7 kJ/mol on average (8%) in 27 cases with no transition metal, which passed, and by 20 (24%) in 14 with one, which missed. Its 16 rates of abstraction are off threefold on average, which passed. Its 12 other rates are off twentyfold, and their changes between like cases by 106%, which missed. The worst are its only two of transition metals: Ti(NMe2)4 with NH3 is ten million times too slow, for no known reason, and Fe(CO)4 with H2, which changes spin, 20,000 times too fast. Its 20 activation energies are off by 7 kJ/mol (42%), which missed. In that order CCSD(T), which lacks that Ti case, is off by 6%, 16%, elevenfold, eightfold and 21%. Four more cases have no calculated rate. Nearly all the rates are of silanes and germanes, and none is of Mo, W, Ru, Rh or Ir, nor of an exchange between centres, a silylation, an addition to an oxo or a transfer of O.", "In 47 random cases with a rate, most of them small, a separate search from other random starts gave one over ten times higher in 1 (2%), by 300,000 times, and over ten times lower in 2.", "DFT refines only the potential's lowest saddle for a stage, unless that fails. "], "molecules": {"RuF5": {"spin": "quartet", "reacting_bonds": ["Ru–F 1.83 Å, order 0.89"], "charges_e": ["Ru +1.02"], "dipole_D": 0.68, "symmetry_number": 4}, "HCl": {"spin": "singlet", "reacting_bonds": ["H–Cl 1.28 Å, order 0.99"], "dipole_D": 1.26, "symmetry_number": 1}, "RuClF4": {"spin": "quartet", "reacting_bonds": ["Ru–Cl 2.14 Å, order 1.23"], "charges_e": ["Ru +0.91"], "dipole_D": 0.94, "symmetry_number": 4}, "HF": {"spin": "singlet", "reacting_bonds": ["H–F 0.93 Å, order 0.97"], "dipole_D": 1.9, "symmetry_number": 1}}, "reaction_enthalpy_at_298_K_kJ_mol": {"ωB97M-V": -58.0, "PW6B95-D3(BJ)": -66.2, "PBE0-D3(BJ)": -65.3, "r²SCAN-D4": -55.0, "CCSD(T)": -70.7, "range": "15.7 kJ/mol, 25% of their mean size", "signs": "agree"}, "of_which_zero_point_kJ_mol": 4.2, "reaction_entropy_at_298_K_J_mol_K": -4.6, "ωB97M-V_reaction_free_energy_at_1_bar_kJ_mol": {"100 °C": -56.3, "200 °C": -55.9, "300 °C": -55.6, "400 °C": -55.3}, "paths": [{"whole_spin": "quartet", "tries": 216, "path": "The lowest found. A lower one may exist.", "stages": [{"saddle_between": "the reactants' complex and the products' complex, by descents in DFT", "imaginary_mode_cm-1": "771i", "enthalpy_over_the_free_reactants_at_298_K_kJ_mol": {"ωB97M-V": -54.1, "PW6B95-D3(BJ)": -53.0, "PBE0-D3(BJ)": -59.9, "r²SCAN-D4": -70.5, "CCSD(T)": -56.6, "range": "17.5 kJ/mol, 30% of their mean size", "signs": "agree"}, "of_which_zero_point_kJ_mol": 1.9, "entropy_at_298_K_J_mol_K": -148.6, "parting": ["Ru–F 1.97 Å, order 0.56", "H–Cl 1.45 Å, order 0.62"], "forming": ["Ru–Cl 2.42 Å, order 0.67", "H–F 1.32 Å, order 0.28"], "charge_on_the_first_reactants_atoms_e": -0.12, "spin_on_them": 2.98, "structure_Å": "Ru 0.00 0.00 0.00; F 0.75 0.41 1.78; F -1.11 -1.21 0.81; F -0.92 -0.12 -1.55; F 1.21 -1.28 -0.38; F 1.07 1.31 -0.69; Cl -1.33 1.76 1.01; H -0.23 1.29 1.83"}], "lowest_complexes_found": [{"what": "the reactants' complex", "enthalpy_over_the_free_reactants_at_298_K_kJ_mol": {"ωB97M-V": -72.7, "PW6B95-D3(BJ)": -69.8, "PBE0-D3(BJ)": -70.6, "r²SCAN-D4": -77.8, "range": "8.0 kJ/mol, 11% of their mean size", "signs": "agree"}, "entropy_at_298_K_J_mol_K": -126.7, "parting": ["Ru–F 1.85 Å, order 0.83", "H–Cl 1.29 Å, order 0.93"], "forming": ["Ru–Cl 2.53 Å, order 0.49", "H–F 2.45 Å, order 0.00"], "charge_on_the_first_reactants_atoms_e": -0.27, "spin_on_them": 3.0}]}], "rates": {"°C": [100, 200, 300, 400], "log10_rate_constant_cm3_per_molecule_and_s": {"ωB97M-V": [-9.4, -9.4, -9.4, -9.7], "PW6B95-D3(BJ)": [-9.4, -9.4, -9.5, -9.7], "PBE0-D3(BJ)": [-9.4, -9.4, -9.4, -9.5], "r²SCAN-D4": [-9.4, -9.3, -9.3, -9.3], "CCSD(T)": [-9.4, -9.4, -9.4, -9.6], "range": [0.0, 0.1, 0.2, 0.4]}, "ωB97M-V_log10_chance_per_collision": [0.0, 0.0, -0.1, -0.4], "ωB97M-V_limited_at_300_°C_by": "the reactants' meeting, so this is only a ceiling, and the need to line up can make the real rate far lower", "ωB97M-V_tunnelling_factor_at_the_highest_saddle": [1.0, 1.0, 1.0, 1.0]}, "doubts": ["Some of these results are doubtful; see the notes after them."], "notes_on_the_results": {"doubts": ["Its highest saddle lies below the free reactants in electronic energy, where transition-state theory overstates the rate. No barrier was sought on the way into the complex before it."]}, "run_times": ["search over shapes, conformers and spins, with the learned potential OrbMol-v2, 4 runs (2 to 6 atoms): 10 to 32 s each on 4 vCPUs (AMD EPYC).", "ωB97X-D3(BJ) relaxations and vibrations, and single points in four functionals, in PySCF, 2 runs (6 atoms): 4,537 to 6,607 s each on 16 vCPUs (AMD EPYC).", "ωB97X-D3(BJ) relaxations and vibrations, and single points in four functionals, in PySCF, 2 runs (2 atoms): 8 to 10 s each on 4 vCPUs (AMD EPYC).", "search for a reaction's path, with the learned potential OrbMol-v2, 2 runs (8 atoms): 192 to 330 s each on 16 vCPUs (AMD EPYC).", "ωB97X-D3(BJ) saddle search and vibrations, and single points in four functionals, in PySCF (8 atoms): 2,332 s on 8 vCPUs (Intel Xeon).", "ωB97X-D3(BJ) relaxation of a complex, its vibrations, and single points in four functionals, in PySCF (8 atoms): 1,122 s on 8 vCPUs (Intel Xeon).", "CCSD(T) in a triple-zeta basis, and MP2 in that and a quadruple-zeta one, in PySCF, 3 runs (6 to 8 atoms): 1,750 to 10,082 s each on 16 vCPUs (AMD EPYC).", "CCSD(T) in a triple-zeta basis, and MP2 in that and a quadruple-zeta one, in PySCF, 2 runs (2 atoms): 4 s each on 4 vCPUs (AMD EPYC)."]}